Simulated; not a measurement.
{"material": "Fm-3m CeO₂(111) on Pnma YCuS₂(001)", "family": "junctions of semiconductors and insulators", "design": {"substrate": "YCuS2", "film": "CeO2", "fit": 1}, "method": "One abrupt interface between two stoichiometric slabs in vacuum, at 0 K, with the film strained to the substrate. Indices are on the axes of each space group's standard setting. Each crystal was relaxed beforehand in r²SCAN+rVV10 in VASP. The learned potential PET-MAD ranked its faces and endings, and with D3 chose the arrangement, and but for magnetic metals and some other magnets set the film's thinning and inner displacements and each slab's far face, which DFT holds as they are. r²SCAN+rVV10 in our DFT code (PAW, 480 eV, dipole correction) relaxed up to 6 Å on each side of the interface, and the same atoms of each slab alone, for up to three pairs of endings. The values are those of the pair with the highest work of separation less the cost of its two cuts, which is the potential's less what the bare slabs gain in DFT. Band edges are those of the unstrained bulk crystals in HSE06, plus any spin–orbit shift from r²SCAN in VASP, lined up by the atoms' potentials in each slab's middle, and followed to the interface along any field there.", "check_against_measurements": {"summary": "The valence offsets were compared with published measurements on 103 pairs, whatever face was measured, and the conduction offsets on 40, many of them derived from measured gaps. They were 0.91 and 0.93 eV off (root mean square). Half of the valence offsets were within 0.38 eV, but 19 missed by over 1 eV, and the worst by 3.9 eV. Sorted afterwards, those with a face that is said to be made neutral by a partly filled plane, or with a warning of a field, did no better than predicting no change, and those with a gap of over 6 eV were about 1.2 eV off. The work and the dipole are unchecked. About a fifth of the library was added after this comparison: most of its magnets, ordered alloys and semimetals, every crystal of over 24 atoms, and those with Pr, Nd or a noble gas.", "properties": {"valence offset": {"bar": "missed, with a mean error in a change of 0.92 eV, against a bar of 0.35 and 1.76 for predicting no change", "least_change_taken_as_resolved": "0.95 eV"}, "conduction offset": {"bar": "missed, with a mean error in a change of 0.70 eV, against a bar of 0.35 and 1.42 for predicting no change", "least_change_taken_as_resolved": "0.95 eV"}}}, "warnings": ["Nothing tests how far the two crystals would react in time, or whether this interface could be grown. Other faces, endings or oxygen contents can give very different values."], "caution": "Some of these results are doubtful; see the notes after them.", "substrate": {"formula": "YCuS2", "space_group": "Pnma", "lattice_lengths_A": [13.398, 3.93, 6.229], "face": "(001)", "cells_in_the_ending": 1, "outer_planes_before_relaxing": "Cu, S₂ at 0.8 Å, Y₂ at 2.3 Å (the cut goes through a plane of S₄, and leaves it partly filled, with S₂)", "on_the_relaxed_bare_face": "each element's outermost atom lies at a depth of 0.0 Å for Cu, 0.3 Å for S and 1.8 Å for Y", "hse06_gap_eV": 2.65, "r2scan_rvv10_gap_without_spin_orbit_coupling_eV": 1.89, "spin_orbit_coupling_included": true, "bare_ionisation_energy_eV": 6.17, "bare_electron_affinity_eV": 3.52}, "film": {"formula": "CeO2", "space_group": "Fm-3m", "lattice_lengths_A": [5.422, 5.422, 5.422], "face": "(111)", "cells_in_the_ending": 1, "outer_planes_before_relaxing": "O, Ce at 0.8 Å, O at 1.6 Å", "on_the_relaxed_bare_face": "each element's outermost atom lies at a depth of 0.0 Å for O and 0.7 Å for Ce", "note": "The lattice lengths are the unstrained crystal's, and the bare levels the strained film's.", "hse06_gap_eV": 3.48, "r2scan_rvv10_gap_without_spin_orbit_coupling_eV": 2.23, "spin_orbit_coupling_included": true, "bare_ionisation_energy_eV": 7.09, "bare_electron_affinity_eV": 3.61}, "fit": "4 cells of CeO₂(111) on 1 of YCuS₂(001), with [10-1] along [010], in 52.7 Å² and 120 atoms; the film is strained by +2.5% and +0.9% in the plane and −1.6% along its normal", "values": {"valence_offset_eV": -0.95, "conduction_offset_eV": -0.13, "work_of_separation_J_per_m2": 0.6, "shortest_distance_across_A": 1.92, "interface_dipole_eV": -0.03, "alignment": "between types I and II, as the two conduction edges are nearly level"}, "standard_errors": {}, "definitions": {"valence_offset_eV": "The film's valence edge less the substrate's.", "conduction_offset_eV": "The film's conduction edge less the substrate's.", "work_of_separation_J_per_m2": "The energy to part the interface into two relaxed slabs, with the film still strained.", "shortest_distance_across_A": "The shortest distance between an atom of the substrate and one of the film.", "interface_dipole_eV": "How far joining raises the film's levels against the substrate's, from where a common vacuum level puts them."}, "search": ["the learned potential PET-MAD, with D3's dispersion, relaxed 32 placings, and has a work of separation of 0.66 J/m² for this one", "YCuS₂ ends, before relaxing and in one cell of its face, in Cu, S₂ at 0.8 Å, Y₂ at 2.3 Å (the cut goes through a plane of S₄, and leaves it partly filled, with S₂)", "CeO₂ ends, before relaxing and in one cell of its face, in O, Ce at 0.8 Å, O at 1.6 Å"], "other_endings": [], "bonding": "shortest distance across 1.92 Å (O–Cu, the film's atom first); contacts within 1.17 times their covalent radii and 0.7 Å of both atoms' shortest: O–Cu 1.9 per nm² at 1.92 Å, Ce–S 3.8 per nm² at 3.13–3.27 Å", "structure": {"cell_A": [[3.93, 0.0, 0.0], [0.0, 13.398, 0.0], [0.0, 0.0, 51.84]], "symbols": "Cu S S Y Y Cu S S S S Cu Y Y Cu S S S S Cu Y Y Cu S S S S Cu Y Y Cu S S S S Cu Y Y Cu S S S S Cu Y Y S S Cu O Ce O O Ce O O Ce O O Ce O O Ce O O Ce O O Ce O O Ce O O Ce O O Ce O O Ce O O Ce O O Ce O O Ce O O Ce O O Ce O O Ce O O Ce O O Ce O O Ce O O Ce O O Ce O O Ce O O Ce O", "substrate_atoms": 48, "positions_from_the_learned_potential_A": [[2.94, 6.17, 6.75], [0.98, 7.31, 7.14], [2.94, 3.99, 7.05], [2.94, 8.26, 8.83], [0.98, 4.75, 8.56], [0.98, 0.52, 9.89], [0.98, 9.41, 10.19], [2.94, 6.09, 10.28], [2.95, 12.85, 10.27], [0.98, 2.71, 10.34], [0.98, 7.27, 11.08], [0.98, 11.58, 11.81], [2.95, 1.8, 11.9], [2.95, 6.09, 12.62], [2.95, 10.66, 13.34], [0.98, 0.51, 13.4], [0.98, 7.21, 13.42], [2.95, 3.96, 13.47], [2.95, 12.78, 14.2], [2.95, 8.49, 14.94], [0.98, 4.91, 14.99], [0.98, 0.62, 15.73], [0.98, 9.43, 16.46], [2.95, 6.18, 16.51], [2.95, 12.88, 16.54], [0.98, 2.73, 16.59], [0.98, 7.32, 17.31], [0.98, 11.6, 18.05], [2.95, 1.79, 18.11], [2.95, 6.08, 18.85], [2.95, 10.66, 19.57], [0.98, 0.51, 19.62], [0.98, 7.21, 19.65], [2.95, 3.96, 19.7], [2.95, 12.79, 20.42], [2.95, 8.5, 21.15], [0.99, 4.89, 21.24], [0.99, 0.58, 21.96], [0.98, 9.41, 22.7], [2.95, 6.15, 22.79], [2.95, 12.79, 22.74], [0.99, 2.72, 22.88], [0.98, 7.23, 23.17], [0.99, 11.48, 24.45], [2.95, 1.54, 24.24], [2.96, 10.6, 25.93], [0.99, 0.52, 25.81], [2.95, 12.8, 26.46], [1.01, 7.4, 45.09], [2.97, 6.26, 44.38], [1.01, 5.15, 43.59], [2.97, 6.25, 42.1], [1.0, 5.13, 41.33], [1.01, 7.36, 40.58], [1.01, 5.12, 39.03], [1.01, 7.35, 38.26], [2.97, 6.24, 37.5], [1.01, 7.35, 35.95], [2.97, 6.23, 35.18], [1.01, 5.12, 34.42], [2.97, 6.23, 32.89], [1.01, 5.11, 32.13], [1.01, 7.33, 31.37], [1.01, 5.1, 29.87], [1.01, 7.31, 29.09], [2.97, 6.14, 28.33], [2.97, 4.05, 45.09], [1.01, 2.91, 44.38], [2.97, 1.8, 43.59], [1.01, 2.9, 42.1], [2.97, 1.78, 41.33], [2.97, 4.01, 40.58], [2.97, 1.77, 39.03], [2.97, 4.0, 38.26], [1.01, 2.89, 37.5], [2.97, 4.0, 35.95], [1.01, 2.89, 35.18], [2.97, 1.77, 34.42], [1.01, 2.87, 32.88], [2.97, 1.76, 32.12], [2.97, 4.01, 31.36], [2.98, 1.8, 29.85], [2.97, 4.02, 29.07], [1.02, 2.88, 28.33], [1.01, 0.7, 45.09], [2.97, 12.96, 44.38], [1.01, 11.85, 43.59], [2.97, 12.95, 42.1], [1.0, 11.83, 41.33], [1.01, 0.66, 40.58], [1.01, 11.82, 39.03], [1.01, 0.65, 38.26], [2.97, 12.94, 37.5], [1.01, 0.65, 35.95], [2.97, 12.93, 35.18], [1.01, 11.82, 34.42], [2.97, 12.91, 32.85], [1.0, 11.8, 32.08], [1.01, 0.66, 31.33], [1.0, 11.77, 29.81], [1.02, 0.72, 29.06], [2.96, 12.98, 28.38], [2.97, 10.75, 45.09], [1.01, 9.61, 44.38], [2.97, 8.5, 43.59], [1.01, 9.6, 42.1], [2.97, 8.48, 41.33], [2.97, 10.71, 40.58], [2.97, 8.47, 39.03], [2.97, 10.7, 38.26], [1.01, 9.59, 37.5], [2.97, 10.7, 35.95], [1.01, 9.58, 35.18], [2.97, 8.47, 34.42], [1.01, 9.58, 32.87], [2.97, 8.45, 32.13], [2.97, 10.66, 31.32], [2.97, 8.38, 29.86], [2.97, 10.6, 29.05], [1.01, 9.45, 28.44]], "relaxed_positions_A": [[2.94, 6.17, 6.75], [0.98, 7.31, 7.14], [2.94, 3.99, 7.05], [2.94, 8.26, 8.83], [0.98, 4.75, 8.56], [0.98, 0.52, 9.89], [0.98, 9.41, 10.19], [2.94, 6.09, 10.28], [2.95, 12.85, 10.27], [0.98, 2.71, 10.34], [0.98, 7.27, 11.08], [0.98, 11.58, 11.81], [2.95, 1.8, 11.9], [2.95, 6.09, 12.62], [2.95, 10.66, 13.34], [0.98, 0.51, 13.4], [0.98, 7.21, 13.42], [2.95, 3.96, 13.47], [2.95, 12.78, 14.2], [2.95, 8.49, 14.94], [0.98, 4.91, 14.99], [0.98, 0.62, 15.73], [0.98, 9.43, 16.46], [2.95, 6.18, 16.51], [2.95, 12.88, 16.54], [0.98, 2.73, 16.59], [0.98, 7.32, 17.31], [0.98, 11.6, 18.05], [2.95, 1.79, 18.11], [2.95, 6.08, 18.85], [2.95, 10.66, 19.57], [0.98, 0.51, 19.62], [0.98, 7.21, 19.65], [2.95, 3.96, 19.7], [2.95, 12.79, 20.41], [2.95, 8.5, 21.16], [0.98, 4.89, 21.23], [0.99, 0.56, 21.95], [0.98, 9.41, 22.7], [2.95, 6.16, 22.8], [2.96, 12.77, 22.73], [0.99, 2.7, 22.86], [0.98, 7.21, 23.16], [0.99, 11.49, 24.45], [2.96, 1.54, 24.22], [2.96, 10.61, 25.94], [0.99, 0.54, 25.82], [2.96, 12.82, 26.48], [1.01, 7.41, 45.12], [2.97, 6.27, 44.41], [1.01, 5.16, 43.63], [2.97, 6.26, 42.14], [1.0, 5.14, 41.36], [1.01, 7.37, 40.61], [1.0, 5.13, 39.06], [1.0, 7.36, 38.3], [2.97, 6.25, 37.53], [1.0, 7.36, 35.98], [2.97, 6.25, 35.22], [1.0, 5.13, 34.45], [2.97, 6.24, 32.92], [1.01, 5.12, 32.15], [1.0, 7.34, 31.38], [1.01, 5.11, 29.88], [1.0, 7.32, 29.1], [2.97, 6.16, 28.34], [2.97, 4.06, 45.12], [1.0, 2.92, 44.41], [2.97, 1.81, 43.63], [1.01, 2.91, 42.14], [2.97, 1.79, 41.36], [2.97, 4.02, 40.61], [2.97, 1.78, 39.06], [2.97, 4.01, 38.3], [1.0, 2.9, 37.53], [2.97, 4.01, 35.98], [1.0, 2.9, 35.22], [2.97, 1.78, 34.45], [1.01, 2.88, 32.91], [2.97, 1.77, 32.15], [2.97, 4.01, 31.38], [2.97, 1.79, 29.86], [2.97, 4.02, 29.1], [1.0, 2.9, 28.35], [1.01, 0.71, 45.12], [2.97, 12.97, 44.41], [1.01, 11.86, 43.63], [2.97, 12.96, 42.14], [1.0, 11.84, 41.36], [1.01, 0.68, 40.61], [1.0, 11.83, 39.06], [1.0, 0.66, 38.3], [2.97, 12.95, 37.53], [1.0, 0.66, 35.98], [2.97, 12.94, 35.22], [1.0, 11.83, 34.45], [2.97, 12.93, 32.89], [1.0, 11.81, 32.11], [1.0, 0.67, 31.35], [1.0, 11.81, 29.83], [1.0, 0.71, 29.09], [2.97, 12.97, 28.4], [2.97, 10.76, 45.12], [1.0, 9.62, 44.41], [2.97, 8.51, 43.63], [1.01, 9.61, 42.14], [2.97, 8.49, 41.36], [2.97, 10.72, 40.61], [2.97, 8.48, 39.06], [2.97, 10.71, 38.3], [1.0, 9.6, 37.53], [2.97, 10.71, 35.98], [1.0, 9.6, 35.22], [2.97, 8.48, 34.45], [1.0, 9.59, 32.9], [2.97, 8.46, 32.14], [2.97, 10.68, 31.34], [2.97, 8.4, 29.87], [2.97, 10.62, 29.06], [1.0, 9.49, 28.47]], "largest_force_eV_per_A": 0.075}, "notes_on_the_results": {"warnings": ["YCuS₂'s bare levels, and so the dipole, are those of its partly filled plane, and may be far from a real surface's. So may the line-up, where the crystals hardly bond."]}, "run_times": ["structure search with the learned potential PET-MAD and D3 (120 atoms): 280 s on 16 vCPUs (AMD EPYC).", "r²SCAN+rVV10 potentials and edges of a bulk crystal in our DFT code (16 atoms): 5 s on 16 vCPUs (AMD EPYC).", "HSE06 band edges of a bulk crystal in our DFT code (16 atoms): 10 s on 16 vCPUs (AMD EPYC).", "r²SCAN+rVV10 potentials and edges of a bulk crystal in our DFT code (3 atoms): 14 s on 16 vCPUs (AMD EPYC).", "HSE06 band edges of a bulk crystal in our DFT code (3 atoms): 74 s on 16 vCPUs (AMD EPYC).", "r²SCAN+rVV10 relaxation of a slab in our DFT code, 2 runs (72 to 120 atoms): 1,035 to 5,147 s each on 16 vCPUs (Intel Xeon).", "r²SCAN+rVV10 single point of a slab in our DFT code, 2 runs (72 to 120 atoms): 292 to 3,044 s each on 16 vCPUs (Intel Xeon).", "r²SCAN+rVV10 relaxation of a slab in our DFT code (48 atoms): 42 s on 16 vCPUs (AMD EPYC).", "r²SCAN+rVV10 single point of a slab in our DFT code (48 atoms): 24 s on 16 vCPUs (AMD EPYC)."]}